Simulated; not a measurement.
{"property": "local vibrational modes of a defect", "host": "β-Si₃N₄", "formula": "Si3N4", "defect": "C on a site of Si paired with O on a site of N", "symbol": "C_Si–O_N", "charge": "-2", "space_group_of_the_host": "P6_3/m", "series": ["Local modes of O on a site of N paired with another defect, in β-Si₃N₄", "Local modes of C_Si–O_N in β-Si₃N₄, by charge", "Local modes of C_Si–O_N(-2) across hosts"], "method": "Every value is calculated by DFT, and not measured, in the plane-wave PAW program VASP 6.6.1, and is in the meta-GGA r²SCAN unless it's under another method's name. The cell has 84 sites, on the lattice of r²SCAN in our DFT code, with one mean-value k-point, a cutoff of 500 eV and the PAW files C_GW_new, N_GW_new, O_GW_new and Si. Its charge has a uniform background, and its forces no correction for that. Each run began with a rough one in PBEsol, from neutral atoms, whose mismatch in charge can set off a BRMIX warning there. The form and spin that it starts from were the lowest at this charge in HSE06, in a search of many sites, shapes and spins in our DFT code, on an earlier build, in which this charge is stable for some Fermi levels. That leaves out states whose carrier spreads into the host's bands. Such a search misses a lower form in about 4% of cases. r²SCAN relaxed that start, and moved each light atom (O#1 and C#2) by ±0.02 Å along three axes. The other force constants began as the perfect supercell's in r²SCAN, with guessed springs for new bonds. Those that a local mode needs were then calculated, by further moves along it, until at least 95% of it lay along calculated moves. That analysis is by our own code. To compare methods, the screened hybrid HSE06 and the GGAs PBEsol and RPBE were each set to relax the defect in that cell, and to move it there along the highest of those modes, up to three (only the highest of a degenerate set), allowing for a small change in their shape. All keep that one lattice. Each method's own would change its values. There is no dispersion term, spin–orbit coupling, temperature or zero-point expansion of the lattice.", "lab_check": "For modes of heavier atoms, r²SCAN passed a check against 45 measured lines in semiconductors, with none in an oxide. It found no mode for one. Its harmonic values of the rest were 2.0% off on average and 9% at worst, and its changes between defects in one host were 8% off, with the right sign in 269 of the 270 that were over 3%. HSE06 was about 2% off, and PBEsol and RPBE 3 to 4% too low. Over both H and heavier atoms, 45 isotope shifts were 4.6% off. Most of the measured lines were read in abstracts, reviews and tables, and no mode in a gap of the host's bands was among them.", "known_error": "In 95 defects in oxides, nitrides and other crystals with wide gaps, a cell of about twice this size changed local modes by 0.5% on average and 2.6% at most, but for one that relaxed otherwise. A 2×2×2 k-mesh changed those of about 120 defects by 0.2% on average and 3% at most. Harder PAW files at 950 eV changed 115 defects' modes by 0.5% on average and 7% at most. Moving every atom changed three defects' by at most 0.2%. A mode near a band's edge can count as local in one cell and not in another, and one can be missed if it's weakly localised, above all in a gap, or if it lies mostly on a displaced neighbour. Under 1,000 cm⁻¹ HSE06's values, which come from its forces, are now and then rough. ", "definitions": "A local mode here lies outside the perfect crystal's phonon bands (over 1% above their top, or in a gap and 2.5% clear of them), and has at least 30% of its kinetic energy on the light atoms and their neighbours. The defect's other atoms may have modes of their own, which are given apart, and only where they were calculated and lie over 2% above the bands. The point group is that of the atoms within about 3 Å of the defect, to 0.05 Å. Modes that it makes degenerate are given as one, at their mean, since the cell's shape and its k-points can split them, and can lower the point group too. Wavenumbers are harmonic unless they're called anharmonic, and are for each element's commonest isotope. Whether a mode shows in infrared absorption or Raman scattering isn't calculated. A light atom's force constants and own wavenumbers are with every other atom held, along its three principal axes, and aren't lines of a spectrum. Its quartiles are those of the wavenumbers among which its kinetic energy along that axis is shared once all atoms move. Inside the host's bands these are rough, since they rest mostly on the perfect crystal's force constants, and are no sharp lines. A small v is a vacancy.", "structure_in_r²SCAN": {"shape": "One O lies 0.58 Å from a 3-fold site of N, with 2 Si at 1.59 to 1.64 Å. One C lies 0.99 Å from a 4-fold site of Si, with 2 N at 1.46 to 1.47 Å and 1 Si at 1.95 Å. Those two atoms are 2.39 Å apart.", "point_group": "C1", "atoms_Å": {"O#1": "0.000 0.000 0.000", "C#2": "1.686 -1.232 1.154", "N#3": "2.674 -0.342 1.749", "N#4": "1.376 -2.547 1.730", "Si#5": "-1.507 0.409 0.308", "Si#6": "1.167 -0.913 -0.699", "Si#7": "1.276 -3.440 3.225", "N#8": "0.258 -0.426 -2.483", "Si#9": "4.118 -1.265 1.799"}, "largest_force_left_eV/Å": 0.004}, "electrons_in_r²SCAN": {"net_spin_μB": 1, "moments_in_the_atoms'_spheres_μB": {"C#2": 0.49}, "least_gap_within_one_spin_at_the_k_point_eV": 2.66, "energies_of_other_net_spins_above_it_unrelaxed_eV": {"3 μB": 4.98}}, "top_of_the_host's_phonon_bands_in_r²SCAN": "1121 cm⁻¹, from the force constants of a perfect cell of 168 sites. Those lack the long-range field of the longest longitudinal optical waves, which may lie higher, or in a gap. Without that field a gap among the optical bands can also close, and a mode in it then isn't listed.", "local_modes": [{"r²SCAN_wavenumber_cm⁻¹": 1169, "degeneracy": 1, "lies": "4% above the host's phonon bands, but so near them that the longest longitudinal optical waves, which the cell lacks, may reach it", "motion": "O#1 moves to and fro between Si#5 and Si#6, lengthening one distance as it shortens the other: an asymmetric stretch.", "shares_of_its_kinetic_energy": {"O#1": 0.68, "Si#5": 0.1, "Si#6": 0.06}, "moves_for_a_longest_of_1": {"O#1": "0.87 -0.42 -0.26", "C#2": "-0.05 0.08 -0.06", "Si#5": "-0.27 0.05 0.08", "Si#6": "-0.17 0.12 0.10", "N#8": "0.07 -0.03 0.04"}, "changes_of_bonds_with_those_moves": {"O#1–Si#5": 1.27, "O#1–Si#6": -1.19, "C#2–Si#6": -0.11}, "direction_of_O#1's_move": "75° from the c axis", "isotopes_in_r²SCAN": [{"change": "¹⁸O in place of ¹⁶O at O#1", "no_value": "It then mixes with other modes, or no longer counts as local."}], "by_method_cm⁻¹": {"r²SCAN": 1169, "HSE06": 1173, "PBEsol": 1137, "RPBE": 1143}, "methods'_range_as_%_of_their_mean": 3.1}, {"r²SCAN_wavenumber_cm⁻¹": 761, "degeneracy": 1, "lies": "in the gap between the host's phonon bands, from 735 to 854 cm⁻¹, but so near them that the longest longitudinal optical waves, which the cell lacks, may reach it", "shares_of_its_kinetic_energy": {"C#2": 0.24, "N#3": 0.15, "N#4": 0.11, "Si#7": 0.09, "Si#9": 0.09, "N#8": 0.06}, "moves_for_a_longest_of_1": {"O#1": "0.00 0.02 -0.15", "C#2": "0.29 -0.46 0.84", "N#3": "0.68 0.24 -0.11", "N#4": "-0.11 -0.23 0.57", "Si#5": "-0.11 0.04 -0.03", "Si#6": "0.07 0.05 -0.10", "Si#7": "0.04 0.24 -0.33", "N#8": "0.26 -0.12 0.38", "Si#9": "-0.37 0.10 0.04"}, "changes_of_bonds_with_those_moves": {"O#1–Si#5": 0.14, "C#2–N#3": 0.3, "C#2–N#4": -0.23, "C#2–Si#6": 1.04}, "direction_of_C#2's_move": "33° from the c axis", "isotopes_in_r²SCAN": [{"change": "¹³C in place of ¹²C at C#2", "wavenumber_cm⁻¹": 754, "shift_cm⁻¹": -7.6}], "by_method_cm⁻¹": {"r²SCAN": 761, "HSE06": 764, "PBEsol": 748, "RPBE": 755}, "methods'_range_as_%_of_their_mean": 2.2}], "modes_above_the_bands_on_the_defect's_other_atoms": [{"r²SCAN_wavenumber_cm⁻¹": 1266, "atom_with_the_largest_share": "N (75%), 2.8 Å from the nearest light atom, with Si at 1.62 Å and Si at 1.62 Å"}], "light_atoms_in_r²SCAN": [{"atom": "O#1", "neighbours_Å": {"Si#5": 1.592, "Si#6": 1.639}, "angle_between_them_°": 154, "principal_axes": [{"axis": "-0.87 0.42 0.26", "force_constant_eV/Å²": 63.4, "own_wavenumber_cm⁻¹": 1038, "quartiles_cm⁻¹": [990, 1170, 1170]}, {"axis": "0.39 0.26 0.88", "force_constant_eV/Å²": 9.82, "own_wavenumber_cm⁻¹": 409, "quartiles_cm⁻¹": [290, 350, 450]}, {"axis": "-0.30 -0.87 0.39", "force_constant_eV/Å²": 5.51, "own_wavenumber_cm⁻¹": 306, "quartiles_cm⁻¹": [170, 200, 320]}]}, {"atom": "C#2", "neighbours_Å": {"N#3": 1.457, "N#4": 1.468, "Si#6": 1.951}, "principal_axes": [{"axis": "0.52 -0.02 0.86", "force_constant_eV/Å²": 37.0, "own_wavenumber_cm⁻¹": 915, "quartiles_cm⁻¹": [760, 1040, 1090]}, {"axis": "0.34 0.92 -0.18", "force_constant_eV/Å²": 30.7, "own_wavenumber_cm⁻¹": 834, "quartiles_cm⁻¹": [610, 760, 1040]}, {"axis": "0.79 -0.39 -0.48", "force_constant_eV/Å²": 8.67, "own_wavenumber_cm⁻¹": 443, "quartiles_cm⁻¹": [340, 470, 510]}]}], "bonds_by_method_Å": {"mean from O#1 to Si#5 and Si#6": {"r²SCAN": 1.615, "HSE06": 1.614, "PBEsol": 1.627, "RPBE": 1.627}, "mean from C#2 to N#3 and N#4": {"r²SCAN": 1.463, "HSE06": 1.455, "PBEsol": 1.444, "RPBE": 1.454}}, "host_crystal": {"primitive_cell_Å": ["0.0000 0.0000 -2.9061", "3.8027 -6.5865 0.0000", "-7.6055 0.0000 0.0000"], "supercell_matrices": {"84 sites": [[2, 1, 0], [2, -1, -1], [-2, 0, -1]]}}, "run_times": ["r²SCAN relaxation, force constants and local modes, in VASP, in the small cell (84 atoms): 4,236 s on 16 vCPUs (AMD EPYC).", "HSE06 relaxation and displacements, in VASP, in the small cell (84 atoms): 1,529 s on 32 vCPUs (AMD EPYC).", "PBEsol relaxation and displacements, in VASP, in the small cell (84 atoms): 650 s on 16 vCPUs (AMD EPYC).", "RPBE relaxation and displacements, in VASP, in the small cell (84 atoms): 605 s on 16 vCPUs (AMD EPYC).", "r²SCAN single point at another spin, in VASP, in the small cell (84 atoms): 217 s on 16 vCPUs (AMD EPYC)."]}